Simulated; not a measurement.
{"series": "Adsorption of CH3F on bare oxides", "what_changes": "the oxide", "about": "These values are gathered from the members' own records, and the series may have further members that aren't given here. A pair of members is compared in the methods that have both. The methods disagree on it if two put it in opposite orders, each by more than any stated margin, and it's otherwise too close to tell if one is within that margin. Signs are counted likewise. A percentage is null where the mean size is within the margin. Agreement between methods doesn't show that they're right.", "quantities": [{"quantity": "adsorption energy, in eV", "methods_and_checks": ["Plane-wave PAW DFT, with one adsorbate in a periodic slab's cell. A learned potential proposed the poses, r²SCAN+rVV10 relaxed the best, and the other functionals took its lowest structure, which they relaxed again on metals and left as it was elsewhere, so another form may be lower in them. Each value is for the lowest structure found in which the adsorbate stays whole, counted from the clean slab and the free adsorbate, and is negative for binding. A member that reacted in every start, or in effect in its lowest structure, is missing. Reactions weren't searched for and no barrier was calculated, so a member with no remark on a lower product may be only metastable too. Members can also differ in their cell, as each one's coverage shows, and unlike surfaces in their slab's thickness and in how fully they're ended."], "members": [{"member": "bare α-Al₂O₃(0001)", "note": "0.7 per nm²; F bonded to the surface's Al at 1.89 Å; its class is unchecked against measurements", "r²SCAN+rVV10": -1.08, "rev-vdW-DF2": -0.91, "RPBE-D3": -0.82, "HSE06-D3": -1.0, "ωB97M-V": -1.06}, {"member": "bare anatase TiO₂(101)", "note": "0.9 per nm²; F bonded to the surface's Ti at 2.25 Å; its class is unchecked against measurements", "r²SCAN+rVV10": -0.68, "rev-vdW-DF2": -0.54, "RPBE-D3": -0.43, "HSE06-D3": -0.58, "ωB97M-V": -0.67}, {"member": "bare monoclinic ZrO₂(-111)", "note": "0.8 per nm²; F bonded to the surface's Zr at 2.35 Å; its class is unchecked against measurements", "r²SCAN+rVV10": -0.75, "rev-vdW-DF2": -0.61, "RPBE-D3": -0.48, "HSE06-D3": -0.67, "ωB97M-V": -0.77}, {"member": "bare monoclinic HfO₂(-111)", "note": "0.8 per nm²; F bonded to the surface's Hf at 2.31 Å; its class is unchecked against measurements", "r²SCAN+rVV10": -0.8, "rev-vdW-DF2": -0.64, "RPBE-D3": -0.51, "HSE06-D3": -0.7, "ωB97M-V": -0.81}], "agreement": {"margin": 0.05, "all methods": {"on_each_member's_sign": {"agree": 4, "disagree": 0}, "on_each_pair's_order": {"agree": 4, "disagree": 0, "too_close_to_tell": 2}}, "rev-vdW-DF2 against r²SCAN+rVV10": {"on_each_member's_sign": {"agree": 4, "disagree": 0}, "on_each_pair's_order": {"agree": 5, "disagree": 0, "too_close_to_tell": 1}, "mean_difference": 0.153, "mean_absolute_difference_as_percent_of_the_mean_size": 18.4, "mean_absolute_difference_in_changes_between_members_as_percent_of_their_mean_size": 8.8}, "RPBE-D3 against r²SCAN+rVV10": {"on_each_member's_sign": {"agree": 4, "disagree": 0}, "on_each_pair's_order": {"agree": 4, "disagree": 0, "too_close_to_tell": 2}, "mean_difference": 0.268, "mean_absolute_difference_as_percent_of_the_mean_size": 32.3, "mean_absolute_difference_in_changes_between_members_as_percent_of_their_mean_size": 10.4}, "HSE06-D3 against r²SCAN+rVV10": {"on_each_member's_sign": {"agree": 4, "disagree": 0}, "on_each_pair's_order": {"agree": 5, "disagree": 0, "too_close_to_tell": 1}, "mean_difference": 0.09, "mean_absolute_difference_as_percent_of_the_mean_size": 10.9, "mean_absolute_difference_in_changes_between_members_as_percent_of_their_mean_size": 6.4}, "ωB97M-V against r²SCAN+rVV10": {"on_each_member's_sign": {"agree": 4, "disagree": 0}, "on_each_pair's_order": {"agree": 5, "disagree": 0, "too_close_to_tell": 1}, "mean_difference": 0.0, "mean_absolute_difference_as_percent_of_the_mean_size": 1.8, "mean_absolute_difference_in_changes_between_members_as_percent_of_their_mean_size": 11.2}}}]}